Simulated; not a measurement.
{"material": "Pm-3m TmTl(100) on Fm-3m MgO(100)", "family": "metals on semiconductors and insulators", "design": {"substrate": "MgO", "film": "TmTl", "fit": 1}, "method": "One abrupt interface between two stoichiometric slabs in vacuum, at 0 K, with the film strained to the substrate. Indices are on the axes of each space group's standard setting. Each crystal was relaxed beforehand in r²SCAN+rVV10 in VASP. The learned potential PET-MAD ranked its faces and endings, and with D3 chose the arrangement, and but for magnetic metals and some other magnets set the film's thinning and inner displacements and each slab's far face, which DFT holds as they are. r²SCAN+rVV10 in our DFT code (PAW, 480 eV, dipole correction) relaxed up to 6 Å on each side of the interface, and the same atoms of each slab alone, for up to three pairs of endings. The values are those of the pair with the highest work of separation less the cost of its two cuts, which is the potential's less what the bare slabs gain in DFT. Band edges are those of the unstrained bulk crystals in HSE06, plus any spin–orbit shift from r²SCAN in VASP, lined up by the atoms' potentials in each slab's middle, and followed to the interface along any field there.", "check_against_measurements": {"summary": "The barriers were compared with published measurements on 249 pairs, whatever face was measured and with a pair's two barriers related by its measured gap, and were 0.45 eV off for electrons and 0.53 for holes (root mean square), with the largest misses on wide gaps. Their differences between two substrates under one metal beat predicting none, though for electrons only narrowly without the gaps of over 5 eV, but those between two metals on one substrate didn't: they were 0.44 eV off against 0.38, though 70% of those measured at 0.2 eV or more had the right sign. The works were compared with those of 62 pairs, mostly from liquid drops on ceramics or glass and then raised by 28% (the median by which the solid metals' calculated surface energies exceed their liquids' measured surface tensions), and were 0.76 J/m² too high on average, most of all on nitrides, SiC and diamond, and their differences were worse than predicting none (1.04 against 0.54 J/m²). The dipole is unchecked. Where two metals' barriers were calculated to differ by 0.65 eV or more, the measured difference was typically a third of that, so a ranking of metals is the calculation's, and may not hold in real contacts. The 25 electron barriers that were calculated at 0.6 eV or less, with 1.5 eV or more for holes, were 0.5 eV too low on average. About a fifth of the library was added after this comparison: most of its magnets, ordered alloys and semimetals, every crystal of over 24 atoms, and those with Pr, Nd or a noble gas. Eleven electron barriers with those metals, seven of them Cr's, were then 0.77 eV off, or 0.43 without Cr on BN, which was 2.2 eV too low. Three more were stopped unfinished.", "properties": {"electron barrier": {"bar": "missed, with an error in a change of substrate of 0.63 eV, against a bar of 0.40 and 1.31 for predicting no change", "least_change_taken_as_resolved": "0.65 eV"}, "hole barrier": {"bar": "missed, with an error in a change of substrate of 0.80 eV, against a bar of 0.40 and 1.71 for predicting no change", "least_change_taken_as_resolved": "0.8 eV"}}, "failed": {"a barrier's change between two metals on one substrate": "an error of 0.44 eV, against a bar of 0.40 and 0.38 for predicting no change", "work of separation": "an error in a change of 1.04 J/m², against a bar of 0.45 and 0.54 for predicting no change"}}, "known_limit": "Against measurements of liquid metals on crystals with a gap, this method's works of separation did worse than predicting no change. They are those of ideal, clean faces, and can be many times the measured ones, above all on diamond, SiC and nitrides. Where our DFT code holds a lanthanide's 4f shell in the core, it uses pslibrary's PAW files with an added f projector. That projector was set by agreement with VASP, so a repeat in VASP isn't wholly independent. Our DFT code often warns that a k-mesh, which is shifted off Γ, lacks the crystal's symmetry. For 107 bulk crystals with that warning, the HSE06 gaps were within 0.1 eV of VASP's. Its effect on the slabs is untested.", "warnings": ["The 4f electrons of Tm are held in the core, as for a trivalent atom, by pslibrary's PAW files with an added f projector that was set by agreement with VASP.", "Nothing tests how far the two crystals would react in time, or whether this interface could be grown. Other faces, endings or oxygen contents can give very different values."], "caution": "Some of these results are doubtful; see the notes after them.", "substrate": {"formula": "MgO", "space_group": "Fm-3m", "lattice_lengths_A": [4.185, 4.185, 4.185], "face": "(100)", "cells_in_the_ending": 1, "outer_planes_before_relaxing": "MgO, MgO at 2.1 Å", "on_the_relaxed_bare_face": "each element's outermost atom lies at a depth of 0.0 Å for O and 0.0 Å for Mg", "hse06_gap_eV": 6.69, "r2scan_rvv10_gap_without_spin_orbit_coupling_eV": 5.78, "spin_orbit_coupling_included": false, "bare_ionisation_energy_eV": 6.3, "bare_electron_affinity_eV": -0.39}, "film": {"formula": "TmTl", "space_group": "Pm-3m", "lattice_lengths_A": [3.707, 3.707, 3.707], "face": "(100)", "cells_in_the_ending": 1, "outer_planes_before_relaxing": "Tm, Tl at 1.9 Å", "on_the_relaxed_bare_face": "each element's outermost atom lies at a depth of 0.0 Å for Tm and 1.6 Å for Tl", "note": "The lattice lengths are the unstrained crystal's, and the bare levels the strained film's.", "bare_work_function_eV": 3.48}, "fit": "5 cells of TmTl(100) on 8 of MgO(100), with [02-1] along [001], in 70.0 Å² and 184 atoms; the film is strained by +1.0% and +1.0% in the plane and −1.7% along its normal", "values": {"electron_barrier_eV": 1.46, "hole_barrier_eV": 5.23, "work_of_separation_J_per_m2": 1.05, "shortest_distance_across_A": 2.32, "interface_dipole_eV": 2.42}, "standard_errors": {"electron_barrier_eV": 0.06, "hole_barrier_eV": 0.06, "interface_dipole_eV": 0.06}, "definitions": {"electron_barrier_eV": "The substrate's conduction edge less the Fermi level.", "hole_barrier_eV": "The Fermi level less the substrate's valence edge.", "work_of_separation_J_per_m2": "The energy to part the interface into two relaxed slabs, with the film still strained.", "shortest_distance_across_A": "The shortest distance between an atom of the substrate and one of the film.", "interface_dipole_eV": "How far joining raises the film's levels against the substrate's, from where a common vacuum level puts them.", "standard_errors": "Rough allowances for tied endings, a field in a slab, charge in r²SCAN's bands or a semimetal's gap on the k-mesh. They aren't statistical, and leave out the method's own error."}, "search": ["the learned potential PET-MAD, with D3's dispersion, relaxed 32 placings of 2 pairs of endings, and has a work of separation of 0.80 J/m² for this one", "MgO ends, before relaxing and in one cell of its face, in MgO, MgO at 2.1 Å", "TmTl ends, before relaxing and in one cell of its face, in Tm, Tl at 1.9 Å", "the potential has no spin, and was given Y in place of Tm"], "other_endings": ["in the same DFT with TmTl ending in Tl, Tm at 1.9 Å, which ranks 0.63 J/m² behind: electron barrier 3.94 eV, hole barrier 2.75 eV, dipole +0.61 eV and work of separation 0.45 J/m², with a bare work function of 4.16 eV for TmTl and Tl–O nearest across (its joined cell's furthest atom, of Tl, moved 0.14 Å)"], "bonding": "shortest distance across 2.32 Å (Tm–O, the film's atom first); contacts within 1.17 times their covalent radii and 0.7 Å of both atoms' shortest: Tm–O 7.1 per nm² at 2.32–2.40 Å, Tm–Mg 2.9 per nm² at 3.01–3.03 Å", "structure": {"cell_A": [[5.918, 5.918, 0.0], [-5.918, 5.918, 0.0], [0.0, 0.0, 46.08]], "symbols": "Mg O Mg O Mg O Mg O Mg O Mg O Mg O Mg O Mg O Mg O Mg O Mg O Mg O Mg O Mg O Mg O Mg O Mg O Mg O Mg O Mg O Mg O Mg O Mg O Mg O Mg O Mg O Mg O Mg O Mg O Mg O Mg O Mg O Mg O Mg O Mg O Mg O Mg O Mg O Mg O Mg O Mg O Mg O Mg O Mg O Mg O Mg O Mg O Mg O Mg O Mg O Mg O Mg O Mg O Mg O Mg O Mg O Mg O Mg O Mg O Mg O Mg O Mg O Mg O Mg O Mg O Mg O Mg O Mg O Mg O Mg O Mg O Tl Tm Tl Tm Tl Tm Tl Tm Tl Tm Tl Tm Tl Tm Tl Tm Tl Tm Tl Tm Tl Tm Tl Tm Tl Tm Tl Tm Tl Tm Tl Tm Tl Tm Tl Tm Tl Tm Tl Tm", "substrate_atoms": 144, "positions_from_the_learned_potential_A": [[2.96, 8.88, 6.89], [-1.48, 4.44, 6.87], [-1.48, 4.44, 8.98], [2.96, 8.88, 9.0], [-0.0, 5.92, 11.07], [-1.48, 4.44, 11.09], [-1.48, 4.44, 13.17], [-2.96, 5.92, 13.17], [-2.96, 2.96, 15.26], [-1.48, 4.44, 15.26], [-1.48, 4.44, 17.36], [-0.0, 2.96, 17.36], [-2.96, 2.96, 19.46], [-1.48, 4.43, 19.46], [-1.47, 4.42, 21.59], [-2.96, 2.97, 21.63], [2.92, 8.91, 23.88], [-1.45, 4.46, 23.81], [-2.96, 5.92, 6.89], [-1.48, 7.4, 6.87], [-1.48, 7.4, 8.98], [-2.96, 5.92, 9.0], [-0.0, 8.88, 11.07], [-1.48, 7.4, 11.09], [-1.48, 7.4, 13.17], [2.96, 2.96, 13.17], [-2.96, 5.92, 15.26], [-1.48, 7.4, 15.26], [-1.48, 7.4, 17.36], [-0.0, 5.92, 17.36], [-2.95, 5.91, 19.45], [-1.47, 7.39, 19.44], [-1.45, 7.38, 21.49], [-2.94, 5.89, 21.54], [-2.9, 6.01, 23.67], [-1.46, 7.42, 23.52], [5.92, 5.92, 6.89], [1.48, 1.48, 6.87], [1.48, 1.48, 8.98], [5.92, 5.92, 9.0], [2.96, 2.96, 11.07], [1.48, 1.48, 11.09], [1.48, 1.48, 13.17], [0.0, 2.96, 13.17], [0.0, 0.0, 15.26], [1.48, 1.48, 15.26], [1.48, 1.48, 17.36], [-2.96, 5.92, 17.36], [-0.0, 0.01, 19.44], [-4.44, 7.39, 19.44], [-4.44, 7.39, 21.52], [-0.0, 0.01, 21.52], [5.89, 5.91, 23.58], [-4.4, 7.38, 23.58], [-0.0, 2.96, 6.89], [1.48, 4.44, 6.87], [1.48, 4.44, 8.98], [-0.0, 2.96, 9.0], [2.96, 5.92, 11.07], [1.48, 4.44, 11.09], [1.48, 4.44, 13.17], [0.0, 5.92, 13.17], [-0.0, 2.96, 15.26], [1.48, 4.44, 15.26], [1.48, 4.44, 17.36], [2.96, 2.96, 17.36], [-0.01, 2.96, 19.46], [1.47, 4.44, 19.45], [1.48, 4.42, 21.54], [-0.02, 2.95, 21.58], [0.05, 2.89, 23.78], [1.59, 4.32, 23.69], [-0.0, 5.92, 6.89], [1.48, 7.4, 6.87], [1.48, 7.4, 8.98], [-0.0, 5.92, 9.0], [2.96, 8.88, 11.07], [1.48, 7.4, 11.09], [1.48, 7.4, 13.17], [0.0, 8.88, 13.17], [-0.0, 5.92, 15.26], [1.48, 7.4, 15.26], [1.48, 7.4, 17.36], [2.96, 5.92, 17.36], [0.01, 5.91, 19.45], [1.48, 7.4, 19.46], [1.47, 7.42, 21.58], [0.02, 5.89, 21.57], [0.01, 5.91, 23.71], [1.37, 7.48, 23.74], [-0.0, 8.88, 6.89], [1.48, 10.36, 6.87], [1.48, 10.36, 8.98], [-0.0, 8.88, 9.0], [-2.96, 5.92, 11.07], [1.48, 10.36, 11.09], [-4.44, 4.44, 13.17], [-5.92, 5.92, 13.17], [-0.0, 8.88, 15.26], [-4.44, 4.44, 15.26], [-4.44, 4.44, 17.36], [-2.96, 2.96, 17.36], [0.01, 8.88, 19.44], [-4.43, 4.44, 19.45], [-4.42, 4.45, 21.54], [0.02, 8.9, 21.51], [-0.08, 8.94, 23.6], [-4.47, 4.54, 23.81], [2.96, 2.96, 6.89], [4.44, 4.44, 6.87], [4.44, 4.44, 8.98], [2.96, 2.96, 9.0], [5.92, 5.92, 11.07], [4.44, 4.44, 11.09], [4.44, 4.44, 13.17], [2.96, 5.92, 13.17], [2.96, 2.96, 15.26], [4.44, 4.44, 15.26], [4.44, 4.44, 17.36], [-0.0, 8.88, 17.36], [2.96, 2.96, 19.43], [4.44, 4.45, 19.43], [4.43, 4.45, 21.49], [-2.96, 8.87, 21.46], [-2.89, 8.81, 23.47], [4.42, 4.43, 23.52], [2.96, 5.92, 6.89], [4.44, 7.4, 6.87], [4.44, 7.4, 8.98], [2.96, 5.92, 9.0], [-0.0, 2.96, 11.07], [4.44, 7.4, 11.09], [-1.48, 1.48, 13.17], [2.96, 8.88, 13.17], [2.96, 5.92, 15.26], [-1.48, 1.48, 15.26], [4.44, 7.4, 17.36], [5.92, 5.92, 17.36], [2.95, 5.93, 19.45], [4.43, 7.41, 19.46], [4.42, 7.42, 21.56], [2.94, 5.94, 21.56], [2.93, 5.89, 23.68], [4.44, 7.33, 23.81], [-0.81, 10.35, 39.21], [3.92, 6.8, 37.48], [-0.81, 10.36, 35.64], [3.92, 6.8, 33.71], [-0.82, 10.35, 31.88], [4.11, 6.66, 29.96], [-1.02, 10.01, 27.64], [4.3, 6.96, 26.24], [-3.18, 3.25, 39.21], [-4.37, 5.62, 37.48], [-3.18, 3.25, 35.64], [-4.37, 5.62, 33.71], [-3.18, 3.25, 31.88], [-4.35, 5.64, 29.88], [2.76, 9.03, 28.38], [-4.47, 5.05, 26.24], [-2.0, 6.8, 39.21], [2.73, 3.25, 37.48], [-2.0, 6.8, 35.64], [2.73, 3.25, 33.71], [-2.0, 6.8, 31.88], [2.76, 3.18, 30.0], [-2.28, 7.13, 27.5], [1.99, 4.16, 26.12], [1.55, 5.62, 39.21], [0.37, 7.99, 37.48], [1.56, 5.62, 35.64], [0.37, 7.99, 33.71], [1.55, 5.62, 31.88], [0.17, 8.12, 29.98], [1.52, 5.72, 28.6], [0.96, 7.44, 26.22], [0.37, 2.06, 39.21], [-0.82, 4.43, 37.48], [0.37, 2.07, 35.64], [-0.82, 4.43, 33.71], [0.37, 2.07, 31.88], [-0.86, 4.46, 30.01], [0.56, 2.08, 27.95], [-1.26, 4.52, 26.31]], "relaxed_positions_A": [[2.96, 8.88, 6.89], [-1.48, 4.44, 6.87], [-1.48, 4.44, 8.98], [2.96, 8.88, 9.0], [-0.0, 5.92, 11.07], [-1.48, 4.44, 11.09], [-1.48, 4.44, 13.17], [-2.96, 5.92, 13.17], [-2.96, 2.96, 15.26], [-1.48, 4.44, 15.26], [-1.48, 4.44, 17.36], [0.0, 2.96, 17.36], [-2.96, 2.96, 19.47], [-1.48, 4.43, 19.48], [-1.48, 4.42, 21.61], [-2.97, 2.97, 21.67], [2.94, 8.9, 23.86], [-1.46, 4.44, 23.84], [-2.96, 5.92, 6.89], [-1.48, 7.4, 6.87], [-1.48, 7.4, 8.98], [-2.96, 5.92, 9.0], [-0.0, 8.88, 11.07], [-1.48, 7.4, 11.09], [-1.48, 7.4, 13.17], [2.96, 2.96, 13.17], [-2.96, 5.92, 15.26], [-1.48, 7.4, 15.26], [-1.48, 7.4, 17.36], [0.0, 5.92, 17.36], [-2.95, 5.91, 19.46], [-1.47, 7.39, 19.46], [-1.45, 7.39, 21.52], [-2.95, 5.88, 21.56], [-2.92, 6.03, 23.69], [-1.46, 7.41, 23.52], [5.92, 5.92, 6.89], [1.48, 1.48, 6.87], [1.48, 1.48, 8.98], [5.92, 5.92, 9.0], [2.96, 2.96, 11.07], [1.48, 1.48, 11.09], [1.48, 1.48, 13.17], [0.0, 2.96, 13.17], [0.0, 0.0, 15.26], [1.48, 1.48, 15.26], [1.48, 1.48, 17.36], [-2.96, 5.92, 17.36], [-0.0, 0.0, 19.45], [-4.44, 7.39, 19.45], [-4.44, 7.39, 21.53], [-0.0, 0.01, 21.54], [5.9, 5.93, 23.6], [-4.41, 7.39, 23.55], [-0.0, 2.96, 6.89], [1.48, 4.44, 6.87], [1.48, 4.44, 8.98], [-0.0, 2.96, 9.0], [2.96, 5.92, 11.07], [1.48, 4.44, 11.09], [1.48, 4.44, 13.17], [0.0, 5.92, 13.17], [0.0, 2.96, 15.26], [1.48, 4.44, 15.26], [1.48, 4.44, 17.36], [2.96, 2.96, 17.36], [-0.01, 2.96, 19.46], [1.47, 4.44, 19.46], [1.48, 4.42, 21.57], [-0.02, 2.96, 21.6], [0.06, 2.87, 23.77], [1.58, 4.33, 23.76], [-0.0, 5.92, 6.89], [1.48, 7.4, 6.87], [1.48, 7.4, 8.98], [-0.0, 5.92, 9.0], [2.96, 8.88, 11.07], [1.48, 7.4, 11.09], [1.48, 7.4, 13.17], [0.0, 8.88, 13.17], [0.0, 5.92, 15.26], [1.48, 7.4, 15.26], [1.48, 7.4, 17.36], [2.96, 5.92, 17.36], [0.01, 5.91, 19.46], [1.48, 7.4, 19.47], [1.47, 7.42, 21.61], [0.02, 5.89, 21.6], [-0.03, 5.92, 23.71], [1.37, 7.47, 23.82], [-0.0, 8.88, 6.89], [1.48, 10.36, 6.87], [1.48, 10.36, 8.98], [-0.0, 8.88, 9.0], [-2.96, 5.92, 11.07], [1.48, 10.36, 11.09], [-4.44, 4.44, 13.17], [-5.92, 5.92, 13.17], [0.0, 8.88, 15.26], [-4.44, 4.44, 15.26], [-4.44, 4.44, 17.36], [-2.96, 2.96, 17.36], [0.01, 8.88, 19.45], [-4.43, 4.44, 19.46], [-4.43, 4.44, 21.57], [0.03, 8.9, 21.55], [-0.12, 8.95, 23.68], [-4.45, 4.53, 23.88], [2.96, 2.96, 6.89], [4.44, 4.44, 6.87], [4.44, 4.44, 8.98], [2.96, 2.96, 9.0], [5.92, 5.92, 11.07], [4.44, 4.44, 11.09], [4.44, 4.44, 13.17], [2.96, 5.92, 13.17], [2.96, 2.96, 15.26], [4.44, 4.44, 15.26], [4.44, 4.44, 17.36], [0.0, 8.88, 17.36], [2.96, 2.96, 19.44], [4.44, 4.45, 19.45], [4.44, 4.45, 21.51], [-2.96, 8.88, 21.48], [-2.89, 8.81, 23.51], [4.42, 4.44, 23.5], [2.96, 5.92, 6.89], [4.44, 7.4, 6.87], [4.44, 7.4, 8.98], [2.96, 5.92, 9.0], [-0.0, 2.96, 11.07], [4.44, 7.4, 11.09], [-1.48, 1.48, 13.17], [2.96, 8.88, 13.17], [2.96, 5.92, 15.26], [-1.48, 1.48, 15.26], [4.44, 7.4, 17.36], [5.92, 5.92, 17.36], [2.95, 5.93, 19.46], [4.43, 7.41, 19.48], [4.42, 7.41, 21.59], [2.93, 5.95, 21.59], [2.96, 5.87, 23.68], [4.43, 7.36, 23.81], [-0.82, 10.37, 38.98], [3.91, 6.82, 37.25], [-0.82, 10.37, 35.41], [3.91, 6.82, 33.48], [-0.82, 10.37, 31.66], [4.13, 6.69, 29.72], [-1.04, 9.83, 27.37], [4.34, 6.92, 26.17], [-3.19, 3.26, 38.98], [-4.37, 5.63, 37.25], [-3.18, 3.27, 35.41], [-4.37, 5.63, 33.48], [-3.19, 3.27, 31.66], [-4.34, 5.63, 29.7], [2.77, 9.03, 28.21], [-4.54, 5.05, 26.15], [-2.0, 6.82, 38.98], [2.73, 3.27, 37.25], [-2.0, 6.82, 35.41], [2.73, 3.27, 33.48], [-2.0, 6.82, 31.66], [2.79, 3.22, 29.83], [-2.29, 7.09, 27.45], [1.99, 4.19, 26.05], [1.55, 5.63, 38.98], [0.36, 8.0, 37.25], [1.55, 5.64, 35.41], [0.36, 8.0, 33.48], [1.55, 5.63, 31.66], [0.2, 8.12, 29.79], [1.51, 5.71, 28.51], [1.02, 7.4, 26.11], [0.36, 2.08, 38.98], [-0.82, 4.45, 37.25], [0.37, 2.09, 35.41], [-0.82, 4.45, 33.48], [0.36, 2.08, 31.66], [-0.89, 4.47, 29.78], [0.56, 2.1, 27.89], [-1.27, 4.53, 26.23]], "largest_force_eV_per_A": 0.059}, "notes_on_the_results": {"warnings": ["The slab of MgO carries a field, by which its levels are put 0.38 eV lower at the interface than in its middle. The values are less sure for that."]}, "run_times": ["structure search with the learned potential PET-MAD and D3 (184 atoms): 295 s on 16 vCPUs (AMD EPYC).", "r²SCAN+rVV10 potentials and edges of a bulk crystal in our DFT code (2 atoms): 6 s on 16 vCPUs (Intel Xeon).", "HSE06 band edges of a bulk crystal in our DFT code (2 atoms): 4 s on 16 vCPUs (AMD EPYC).", "r²SCAN+rVV10 relaxation of a slab in our DFT code (184 atoms): 1,026 s on 16 vCPUs (Intel Xeon).", "r²SCAN+rVV10 single point of a slab in our DFT code (184 atoms): 4,983 s on 16 vCPUs (Intel Xeon).", "r²SCAN+rVV10 relaxation of a slab in our DFT code, 4 runs (40 to 184 atoms): 54 to 491 s each on 16 vCPUs (AMD EPYC, Intel Xeon).", "r²SCAN+rVV10 single point of a slab in our DFT code, 4 runs (40 to 184 atoms): 34 to 386 s each on 16 vCPUs (AMD EPYC, Intel Xeon)."]}